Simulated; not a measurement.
{"material": "Pbcn W₂C(010) on R-3m CaCN₂(01-12)", "family": "metals on semiconductors and insulators", "design": {"substrate": "CaCN2", "film": "W2C", "fit": 1}, "method": "One abrupt interface between two stoichiometric slabs in vacuum, at 0 K, with the film strained to the substrate. Each crystal was relaxed beforehand in r²SCAN+rVV10 in VASP. The learned potential PET-MAD ranked its faces and endings, and with D3 chose the arrangement, and but for a ferromagnet set the film's thinning and inner displacements and each slab's far face, which DFT holds as they are. r²SCAN+rVV10 in our DFT code (PAW, 480 eV, dipole correction) relaxed up to 6 Å on each side of the interface, and the same atoms of each slab alone, for up to three pairs of endings. The values are those of the pair with the highest work of separation less what its two cuts cost in the potential. Band edges are those of the unstrained bulk crystals in HSE06, plus any spin–orbit shift from r²SCAN in VASP, lined up by the atoms' potentials in each slab's middle, and followed to the interface along any field there.", "check_against_measurements": {"summary": "The barriers were compared with published measurements on 249 pairs, whatever face was measured and with a pair's two barriers related by its measured gap, and were 0.45 eV off for electrons and 0.53 for holes (root mean square), with the largest misses on wide gaps. Their differences between two substrates under one metal beat predicting none, though for electrons only narrowly without the gaps of over 5 eV, but those between two metals on one substrate didn't: they were 0.44 eV off against 0.38, though 70% of those measured at 0.2 eV or more had the right sign. The works were compared with those of 62 pairs, mostly from liquid drops on ceramics or glass and then raised by 28% (the median by which the solid metals' calculated surface energies exceed their liquids' measured surface tensions), and were 0.76 J/m² too high on average, most of all on nitrides, SiC and diamond, and their differences were worse than predicting none (1.04 against 0.54 J/m²). The dipole is unchecked. Where two metals' barriers were calculated to differ by 0.65 eV or more, the measured difference was typically a third of that, so a ranking of metals is the calculation's, and may not hold in real contacts. The 25 electron barriers that were calculated at 0.6 eV or less, with 1.5 eV or more for holes, were 0.5 eV too low on average. About a fifth of the library was added after this comparison: most of its magnets, ordered alloys and semimetals, every crystal of over 24 atoms, and those with Pr, Nd or a noble gas. Eleven electron barriers with those metals, seven of them Cr's, were then 0.77 eV off, or 0.43 without Cr on BN, which was 2.2 eV too low. Three more were stopped unfinished.", "properties": {"electron barrier": {"bar": "missed, with an error in a change of substrate of 0.63 eV, against a bar of 0.40 and 1.31 for predicting no change", "least_change_taken_as_resolved": "0.65 eV"}, "hole barrier": {"bar": "missed, with an error in a change of substrate of 0.80 eV, against a bar of 0.40 and 1.71 for predicting no change", "least_change_taken_as_resolved": "0.8 eV"}}, "failed": {"a barrier's change between two metals on one substrate": "an error of 0.44 eV, against a bar of 0.40 and 0.38 for predicting no change", "work of separation": "an error in a change of 1.04 J/m², against a bar of 0.45 and 0.54 for predicting no change"}}, "known_limit": "Against measurements of liquid metals on crystals with a gap, this method's works of separation did worse than predicting no change. They are those of ideal, clean faces, and can be many times the measured ones, above all on diamond, SiC and nitrides. Where a line on other endings gives only their values, their warnings weren't printed. Such an ending may have a field, charge in its bands, next to no gap or rearranged atoms, as about half of those in a test of junctions did. Our DFT code often warns that a k-mesh, which is shifted off Γ, lacks the crystal's symmetry. For 107 bulk crystals with that warning, the HSE06 gaps were within 0.1 eV of VASP's. Its effect on the slabs is untested.", "warnings": ["Nothing tests whether the two crystals would react, or whether this interface could be grown. Other faces, endings or oxygen contents can give very different values."], "substrate": {"formula": "CaCN2", "space_group": "R-3m", "lattice_lengths_A": [3.667, 3.667, 14.834], "face": "(01-12)", "cells_in_the_ending": 1, "outer_planes_before_relaxing": "N, CaC at 0.5 Å, N at 1.0 Å, N at 2.9 Å", "hse06_gap_eV": 4.85, "spin_orbit_coupling_included": false, "bare_ionisation_energy_eV": 5.4, "bare_electron_affinity_eV": 0.55}, "film": {"formula": "W2C", "space_group": "Pbcn", "lattice_lengths_A": [4.705, 6.063, 5.194], "face": "(010)", "cells_in_the_ending": 1, "outer_planes_before_relaxing": "W₂C, W₂C at 1.5 Å", "bare_work_function_eV": 4.36}, "fit": "3 cells of W₂C(010) on 4 of CaCN₂(01-12), with [001] along [01-1-1], in 78.9 Å² and 184 atoms; the film is strained by +3.9% and +3.6% in the plane and −3.7% along its normal", "values": {"electron_barrier_eV": 2.12, "hole_barrier_eV": 2.74, "work_of_separation_J_per_m2": 1.41, "shortest_distance_across_A": 2.12, "interface_dipole_eV": 1.69}, "standard_errors": {}, "definitions": {"electron_barrier_eV": "The substrate's conduction edge less the Fermi level.", "hole_barrier_eV": "The Fermi level less the substrate's valence edge.", "work_of_separation_J_per_m2": "The energy to part the interface into two relaxed slabs, with the film still strained.", "shortest_distance_across_A": "The shortest distance between an atom of the substrate and one of the film.", "interface_dipole_eV": "How far joining raises the film's levels against the substrate's, from where a common vacuum level puts them."}, "search": ["the learned potential PET-MAD, with D3's dispersion, relaxed 32 placings of 2 pairs of endings, and has a work of separation of 1.64 J/m² for this one", "CaCN₂ ends, before relaxing and in one cell of its face, in N, CaC at 0.5 Å, N at 1.0 Å, N at 2.9 Å", "W₂C ends, before relaxing and in one cell of its face, in W₂C, W₂C at 1.5 Å"], "other_endings": ["in the same DFT with W₂C ending in W₂C, W₂C at 1.6 Å, which ranks 0.16 J/m² behind: electron barrier 1.99 eV, hole barrier 2.87 eV, dipole +2.08 eV and work of separation 1.34 J/m²"], "bonding": "shortest distance across 2.12 Å (W–N, the film's atom first); contacts within 1.17 times their covalent radii and 0.7 Å of both atoms' shortest: W–N 6.3 per nm² at 2.12–2.37 Å, W–C 2.5 per nm² at 2.18–2.74 Å, C–Ca 3.8 per nm² at 2.45–2.73 Å", "structure": {"cell_A": [[0.0, 5.379, 0.0], [-14.668, 0.0, 0.0], [0.0, 0.0, 44.8]], "symbols": "N Ca C N N Ca C N N Ca C N N Ca C N N Ca C N N Ca C N N Ca C N N Ca C N N Ca C N N Ca C N N Ca C N N Ca C N N Ca C N N Ca C N N Ca C N N Ca C N N Ca C N N Ca C N N Ca C N N Ca C N N Ca C N N Ca C N N Ca C N N Ca C N N Ca C N N Ca C N N Ca C N N Ca C N W W C C W W W W C C W W W W C C W W W W C C W W W W C C W W W W C C W W W W C C W W W W C C W W W W C C W W W W C C W W W W C C W W W W C C W W", "substrate_atoms": 112, "positions_from_the_learned_potential_A": [[-9.17, 1.68, 7.06], [-11.0, 3.15, 7.5], [-9.16, 0.52, 7.43], [-9.16, 4.72, 7.82], [-11.0, 2.97, 9.9], [-9.17, 4.52, 10.32], [-11.0, 1.83, 10.37], [-7.33, 0.7, 10.83], [-9.17, 4.2, 12.78], [-11.0, 0.38, 13.27], [-9.17, 3.07, 13.27], [-9.17, 1.94, 13.75], [-11.0, 0.07, 15.7], [-9.17, 1.63, 16.19], [-11.0, 4.32, 16.19], [-7.33, 3.19, 16.67], [-9.17, 1.32, 18.62], [-11.0, 2.88, 19.11], [-9.17, 0.19, 19.11], [-9.17, 4.44, 19.59], [-10.99, 2.56, 21.65], [-9.17, 4.19, 22.01], [-10.99, 1.46, 22.19], [-7.34, 0.42, 22.59], [-8.97, 3.74, 24.46], [-10.87, 5.32, 25.17], [-9.01, 2.72, 25.11], [-9.09, 1.65, 25.76], [-5.5, 1.68, 7.06], [-7.33, 3.15, 7.5], [-5.5, 0.52, 7.43], [-5.5, 4.72, 7.82], [-7.33, 2.97, 9.9], [-5.5, 4.52, 10.32], [-7.33, 1.83, 10.37], [-3.67, 0.7, 10.83], [-5.5, 4.2, 12.78], [-7.33, 0.38, 13.27], [-5.5, 3.07, 13.27], [-5.5, 1.94, 13.75], [-7.33, 0.07, 15.7], [-5.5, 1.63, 16.19], [-7.33, 4.32, 16.19], [-3.67, 3.19, 16.67], [-5.5, 1.32, 18.62], [-7.33, 2.88, 19.11], [-5.5, 0.19, 19.11], [-5.5, 4.44, 19.59], [-7.33, 2.65, 21.57], [-5.5, 4.24, 21.9], [-7.33, 1.54, 22.08], [-3.62, 0.36, 22.49], [-5.49, 3.98, 24.26], [-7.21, 0.1, 24.92], [-5.48, 2.96, 24.91], [-5.51, 1.92, 25.59], [-1.83, 1.68, 7.06], [-3.66, 3.15, 7.5], [-1.83, 0.52, 7.43], [-1.83, 4.72, 7.82], [-3.67, 2.97, 9.9], [-1.83, 4.52, 10.32], [-3.67, 1.83, 10.37], [-14.67, 0.7, 10.83], [-1.83, 4.2, 12.78], [-3.67, 0.38, 13.27], [-1.83, 3.07, 13.27], [-1.83, 1.94, 13.75], [-3.67, 0.07, 15.7], [-1.83, 1.63, 16.19], [-3.67, 4.32, 16.19], [-0.0, 3.19, 16.67], [-1.83, 1.32, 18.62], [-3.67, 2.88, 19.11], [-1.83, 0.19, 19.11], [-1.83, 4.44, 19.59], [-3.7, 2.63, 21.55], [-1.83, 4.1, 22.04], [-3.64, 1.5, 22.02], [-0.02, 0.3, 22.67], [-2.02, 3.7, 24.55], [-3.7, 0.08, 24.8], [-1.88, 2.96, 25.56], [-2.12, 1.72, 26.04], [-12.83, 1.68, 7.06], [-14.66, 3.15, 7.5], [-12.83, 0.52, 7.43], [-12.83, 4.72, 7.82], [-0.0, 2.97, 9.9], [-12.83, 4.52, 10.32], [-14.67, 1.83, 10.37], [-11.0, 0.7, 10.83], [-12.83, 4.2, 12.78], [0.0, 0.38, 13.27], [-12.83, 3.07, 13.27], [-12.83, 1.94, 13.75], [-14.67, 0.07, 15.7], [-12.83, 1.63, 16.19], [0.0, 4.32, 16.19], [-11.0, 3.19, 16.67], [-12.83, 1.32, 18.62], [0.0, 2.88, 19.11], [-12.83, 0.19, 19.11], [-12.83, 4.44, 19.59], [-14.65, 2.53, 21.65], [-12.82, 4.14, 22.05], [-0.01, 1.41, 22.14], [-10.98, 0.35, 22.74], [-12.78, 3.61, 24.56], [-0.14, 5.2, 25.04], [-12.86, 2.51, 25.08], [-12.91, 1.37, 25.6], [-3.43, 3.49, 37.44], [-0.9, 0.32, 37.44], [-2.16, 1.91, 37.74], [-2.17, 4.6, 36.27], [-0.81, 2.85, 36.32], [-3.52, 0.97, 36.32], [-1.01, 0.12, 34.72], [-3.32, 3.7, 34.72], [-14.39, 1.91, 34.76], [-14.39, 4.6, 33.32], [-3.34, 1.01, 33.34], [-0.99, 2.82, 33.34], [-3.45, 3.68, 31.8], [-0.89, 0.13, 31.82], [-2.17, 1.91, 31.84], [-2.16, 4.59, 30.42], [-0.88, 2.8, 30.44], [-3.46, 1.01, 30.44], [-1.02, 0.15, 28.91], [-3.25, 3.69, 28.85], [-14.4, 1.9, 28.88], [-14.42, 4.59, 27.43], [-3.24, 0.89, 27.69], [-1.05, 2.93, 27.57], [-8.32, 3.49, 37.44], [-5.79, 0.32, 37.44], [-7.05, 1.91, 37.74], [-7.06, 4.6, 36.27], [-5.7, 2.85, 36.32], [-8.41, 0.97, 36.32], [-5.9, 0.12, 34.72], [-8.21, 3.7, 34.72], [-4.61, 1.91, 34.76], [-4.61, 4.6, 33.32], [-8.22, 1.01, 33.34], [-5.88, 2.82, 33.34], [-8.32, 3.7, 31.79], [-5.77, 0.13, 31.79], [-7.04, 1.91, 31.83], [-7.03, 4.6, 30.37], [-5.74, 2.81, 30.42], [-8.35, 0.98, 30.47], [-5.95, 0.13, 28.78], [-8.11, 3.69, 28.81], [-4.6, 1.9, 28.87], [-4.52, 4.65, 27.34], [-8.34, 0.82, 27.68], [-5.79, 3.0, 27.61], [-13.21, 3.49, 37.44], [-10.68, 0.32, 37.44], [-11.94, 1.91, 37.74], [-11.94, 4.6, 36.27], [-10.59, 2.85, 36.32], [-13.3, 0.97, 36.32], [-10.79, 0.12, 34.72], [-13.1, 3.7, 34.72], [-9.5, 1.91, 34.76], [-9.5, 4.6, 33.32], [-13.11, 1.01, 33.34], [-10.77, 2.82, 33.34], [-13.23, 3.68, 31.81], [-10.67, 0.12, 31.8], [-11.94, 1.91, 31.84], [-11.97, 4.6, 30.41], [-10.65, 2.82, 30.45], [-13.24, 1.0, 30.47], [-10.91, 0.13, 28.83], [-13.11, 3.66, 28.87], [-9.49, 1.89, 28.95], [-9.53, 4.57, 27.4], [-13.15, 0.83, 27.64], [-10.76, 2.97, 27.77]], "relaxed_positions_A": [[-9.17, 1.68, 7.06], [-11.0, 3.15, 7.5], [-9.16, 0.52, 7.43], [-9.16, 4.72, 7.82], [-11.0, 2.97, 9.9], [-9.17, 4.52, 10.32], [-11.0, 1.83, 10.37], [-7.33, 0.7, 10.83], [-9.17, 4.2, 12.78], [-11.0, 0.38, 13.27], [-9.17, 3.07, 13.27], [-9.17, 1.94, 13.75], [-11.0, 0.07, 15.7], [-9.17, 1.63, 16.19], [-11.0, 4.32, 16.19], [-7.33, 3.19, 16.67], [-9.17, 1.32, 18.62], [-11.0, 2.88, 19.11], [-9.17, 0.19, 19.11], [-9.17, 4.44, 19.59], [-10.99, 2.53, 21.58], [-9.18, 4.16, 22.03], [-10.99, 1.43, 22.14], [-7.37, 0.4, 22.5], [-8.99, 3.76, 24.41], [-10.87, 5.3, 25.18], [-9.04, 2.73, 25.07], [-9.1, 1.66, 25.71], [-5.5, 1.68, 7.06], [-7.33, 3.15, 7.5], [-5.5, 0.52, 7.43], [-5.5, 4.72, 7.82], [-7.33, 2.97, 9.9], [-5.5, 4.52, 10.32], [-7.33, 1.83, 10.37], [-3.67, 0.7, 10.83], [-5.5, 4.2, 12.78], [-7.33, 0.38, 13.27], [-5.5, 3.07, 13.27], [-5.5, 1.94, 13.75], [-7.33, 0.07, 15.7], [-5.5, 1.63, 16.19], [-7.33, 4.32, 16.19], [-3.67, 3.19, 16.67], [-5.5, 1.32, 18.62], [-7.33, 2.88, 19.11], [-5.5, 0.19, 19.11], [-5.5, 4.44, 19.59], [-7.34, 2.64, 21.51], [-5.51, 4.22, 21.92], [-7.36, 1.52, 22.0], [-3.63, 0.33, 22.44], [-5.54, 4.0, 24.24], [-7.26, 0.12, 24.88], [-5.55, 2.96, 24.86], [-5.57, 1.91, 25.51], [-1.83, 1.68, 7.06], [-3.66, 3.15, 7.5], [-1.83, 0.52, 7.43], [-1.83, 4.72, 7.82], [-3.67, 2.97, 9.9], [-1.83, 4.52, 10.32], [-3.67, 1.83, 10.37], [-14.67, 0.7, 10.83], [-1.83, 4.2, 12.78], [-3.67, 0.38, 13.27], [-1.83, 3.07, 13.27], [-1.83, 1.94, 13.75], [-3.67, 0.07, 15.7], [-1.83, 1.63, 16.19], [-3.67, 4.32, 16.19], [0.0, 3.19, 16.67], [-1.83, 1.32, 18.62], [-3.67, 2.88, 19.11], [-1.83, 0.19, 19.11], [-1.83, 4.44, 19.59], [-3.73, 2.6, 21.49], [-1.84, 4.04, 22.09], [-3.68, 1.47, 21.96], [-0.02, 0.26, 22.62], [-2.05, 3.67, 24.46], [-3.71, 0.04, 24.79], [-1.86, 3.0, 25.53], [-2.13, 1.75, 26.02], [-12.83, 1.68, 7.06], [-14.66, 3.15, 7.5], [-12.83, 0.52, 7.43], [-12.83, 4.72, 7.82], [-0.0, 2.97, 9.9], [-12.83, 4.52, 10.32], [-14.67, 1.83, 10.37], [-11.0, 0.7, 10.83], [-12.83, 4.2, 12.78], [0.0, 0.38, 13.27], [-12.83, 3.07, 13.27], [-12.83, 1.94, 13.75], [-14.67, 0.07, 15.7], [-12.83, 1.63, 16.19], [0.0, 4.32, 16.19], [-11.0, 3.19, 16.67], [-12.83, 1.32, 18.62], [0.0, 2.88, 19.11], [-12.83, 0.19, 19.11], [-12.83, 4.44, 19.59], [-14.65, 2.49, 21.58], [-12.83, 4.11, 22.08], [-0.0, 1.38, 22.1], [-10.99, 0.33, 22.69], [-12.79, 3.57, 24.49], [-0.15, 5.12, 25.04], [-12.85, 2.48, 25.0], [-12.92, 1.34, 25.51], [-3.4, 3.52, 37.44], [-0.87, 0.35, 37.44], [-2.13, 1.93, 37.74], [-2.13, 4.62, 36.27], [-0.77, 2.87, 36.32], [-3.49, 0.99, 36.32], [-0.97, 0.14, 34.72], [-3.29, 3.72, 34.72], [-14.35, 1.93, 34.76], [-14.35, 4.62, 33.32], [-3.3, 1.03, 33.35], [-0.96, 2.84, 33.35], [-3.39, 3.7, 31.8], [-0.87, 0.15, 31.81], [-2.13, 1.93, 31.82], [-2.13, 4.61, 30.38], [-0.82, 2.82, 30.43], [-3.45, 1.04, 30.43], [-0.98, 0.15, 28.88], [-3.24, 3.75, 28.82], [-14.36, 1.92, 28.84], [-14.4, 4.59, 27.4], [-3.21, 0.93, 27.65], [-1.03, 2.94, 27.54], [-8.29, 3.52, 37.44], [-5.76, 0.35, 37.44], [-7.02, 1.93, 37.74], [-7.02, 4.62, 36.27], [-5.66, 2.87, 36.32], [-8.38, 0.99, 36.32], [-5.86, 0.14, 34.72], [-8.18, 3.72, 34.72], [-4.58, 1.93, 34.76], [-4.57, 4.62, 33.32], [-8.19, 1.03, 33.35], [-5.85, 2.84, 33.35], [-8.28, 3.73, 31.79], [-5.73, 0.15, 31.78], [-7.0, 1.93, 31.81], [-6.99, 4.63, 30.34], [-5.7, 2.81, 30.4], [-8.32, 1.03, 30.45], [-5.89, 0.15, 28.76], [-8.07, 3.71, 28.77], [-4.56, 1.93, 28.81], [-4.48, 4.7, 27.31], [-8.29, 0.82, 27.67], [-5.78, 3.03, 27.59], [-13.18, 3.52, 37.44], [-10.65, 0.35, 37.44], [-11.91, 1.93, 37.74], [-11.91, 4.62, 36.27], [-10.55, 2.87, 36.32], [-13.27, 0.99, 36.32], [-10.75, 0.14, 34.72], [-13.07, 3.72, 34.72], [-9.46, 1.93, 34.76], [-9.46, 4.62, 33.32], [-13.08, 1.03, 33.35], [-10.74, 2.84, 33.35], [-13.2, 3.71, 31.8], [-10.65, 0.14, 31.8], [-11.9, 1.94, 31.82], [-11.95, 4.62, 30.37], [-10.6, 2.84, 30.44], [-13.22, 1.05, 30.45], [-10.89, 0.14, 28.79], [-13.09, 3.69, 28.8], [-9.45, 1.92, 28.9], [-9.52, 4.58, 27.37], [-13.13, 0.86, 27.6], [-10.73, 2.99, 27.76]], "largest_force_eV_per_A": 0.076}, "run_times": ["structure search with the learned potential PET-MAD and D3 (184 atoms): 395 s on 16 vCPUs (AMD EPYC).", "r²SCAN+rVV10 potentials and edges of a bulk crystal in our DFT code (4 atoms): 5 s on 16 vCPUs (AMD EPYC).", "HSE06 band edges of a bulk crystal in our DFT code (4 atoms): 8 s on 16 vCPUs (Intel Xeon).", "r²SCAN+rVV10 relaxation of a slab in our DFT code, 5 runs (72 to 184 atoms): 76 to 1,425 s each on 16 vCPUs (AMD EPYC, Intel Xeon).", "r²SCAN+rVV10 single point of a slab in our DFT code, 5 runs (72 to 184 atoms): 46 to 267 s each on 16 vCPUs (AMD EPYC, Intel Xeon)."]}